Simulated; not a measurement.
{"subject": "Diffusion of Al's own atoms along the Σ11 (113)[1-10] symmetric tilt boundary of Al (fcc)", "series": ["Solutes and the host's own atoms diffusing along the Σ11 (113)[1-10] symmetric tilt boundary of Al (fcc), in which the moving element changes", "Diffusion of the host's own atoms along grain boundaries of Al (fcc), in which the boundary changes", "Diffusion of the host's own atoms along the Σ11 (113)[1-10] symmetric tilt boundary of metals, in which the host changes"], "method": "Plane-wave PAW r²SCAN, at a cutoff of 300 eV, with no spin–orbit coupling, zero-point energy, tunnelling or entropy. The periodic cell has 154 sites and one defect, 9.4 Å from its images. Its size is fixed, as are the atoms at its second boundary, 13.4 Å away. The perfect crystal's cell has 108 sites, and meshes that are about as dense. A learned potential proposed the defect's forms and the hops between them, some of several atoms at once, within about 4.5 Å of the boundary. An optimiser of ours then relaxed on r²SCAN's forces the forms that might be lowest, and the forms and saddles of the lowest routes, aiming at 0.03 eV/Å, on 4 k-points and with a Gaussian smearing of 0.25 eV. Those runs had no spin. Each relaxed hop was traced from end to end, in steps that move no atom by more than about 1 Å, so a short one may have no points but its ends and its top. No frequencies were calculated. Each energy is a single point on 24 k-points, with a search for lower electronic states, extrapolated from a smearing of 0.15 eV. There the program solves a few k-points and interpolates to the rest, and the search's trials take a coarser mesh. The other methods are such single points on r²SCAN's deciding structures, on 24 k-points, scaled to their own volume of Al: PBEsol (300 eV, lengths × 1.0048) and RPBE (300 eV, lengths × 1.0177). Lengths, charges and moments are r²SCAN's. A route is a chain of hops that carries the defect on without end, at least partly along the named direction, and its migration barrier is its highest point over that defect's lowest form. An activation energy adds the cost of forming that defect, with the host's atoms taken from or given to the perfect crystal.", "known_errors": "In random cases without a gap, a second search, twice as hard and on another potential, changed the easiest direction's value by 0.03 eV on average (2% of the mean value), and by over 0.1 eV in 4 of 32, and the other direction's by 0.02 eV on average (1% of the mean value), and by over 0.1 eV in 3 of 32. In tests, mostly of metals' grain boundaries, a new search in a cell of about twice the area changed the easiest direction's value by 0.15 eV on average (8% of the mean value), and by over 0.1 eV in 7 of 12, and the other direction's by 0.13 eV on average (6% of the mean value), and by over 0.1 eV in 3 of 11. One ordered boundary or interface at 0 K isn't a real one, which is more disordered and has many routes.", "lab_check": "This sort missed its lab check, of activation energies in metals. Differences between guests in one metal were off by 0.41 eV, or 148% of their measured size. Differences between metals' self-diffusion were off by 0.50 eV, or 54% of their measured size. Most guests' measurements are of the triple product, which includes segregation, and were compared with the route's top over the guest in the perfect crystal. The median of three of our higher-energy boundaries stood for a polycrystal. Each was taken in its easiest direction, though a real polycrystal needs the harder ones too.", "clean_boundary": {"method": "r²SCAN", "crystal": "fcc", "sigma": 11, "disorientation_deg": 50.48, "energy_J_m2": 0.238, "excess_volume_A": 0.19, "work_of_separation_J_m2": 1.95, "roomiest_hole_radius_A": 2.15, "roomiest_hole_radius_in_the_bulk_A": 2.0, "repeat_in_coincidence_cells": 1, "found_by": "A search of 2,033 trials on interatomic potentials, ranked by the learned PET-MAD, varied the grains' slide, the boundary's number of atoms and its repeat, at the crystal's composition. r²SCAN relaxed the lowest candidates, and this is the lowest of those that ended soundly, or the simplest that ties with it."}, "doubts": ["Some of these results are doubtful; see the notes after them."], "in_the_perfect_crystal": [{"defect": "the Al vacancy", "searched": {"PET-MAD": {"starts": 5, "forms": 1, "paths": 1}, "r²SCAN": {"forms": 1, "paths": 1}}, "forms": [{"form": "A", "emptiest_Al_site_before_it_was_emptied": {"neighbours_A": {"Al": [2.82, 2.82, 2.82, 2.82, 2.82, 2.82, 2.82, 2.82, 2.82, 2.82, 2.82, 2.82]}, "next_atom_beyond_those_A": 3.99, "Voronoi_volume_A3": 15.9}, "nearest_atom_to_that_site_now_A": 2.78, "over_the_lowest_form_eV": {"r²SCAN": 0.0}}], "formation_energy_eV": {"r²SCAN": 0.74, "PBEsol": 0.76, "RPBE": 0.65}, "main_hops": [{"hop": 1, "between_forms": ["A", "A"], "atoms_that_move_A": [["Al", 2.74]], "Al_at_the_top": {"neighbours_A": {"Al": [2.58, 2.59, 2.59, 2.59, 3.06, 3.06, 3.06, 3.06]}, "next_atom_beyond_those_A": 3.7, "Voronoi_volume_A3": 19.9}, "top_over_its_two_ends_eV": {"r²SCAN": [0.77, 0.77]}, "top_over_the_lowest_form_eV": {"r²SCAN": 0.77}}], "lowest_route_in_any_direction": {"hops_in_a_repeat": 1, "repeat_A": 2.83, "highest_hop": 1, "migration_barrier_eV": {"r²SCAN": 0.77, "PBEsol": 0.63, "RPBE": 0.6}}}, {"defect": "the Al interstitial", "searched": {"PET-MAD": {"starts": 32, "forms": 1, "paths": 62}, "r²SCAN": {"forms": 1, "paths": 1, "further_tops_looked_at": 1}}, "forms": [{"form": "A", "Al_atom_farthest_off_a_site": {"neighbours_A": {"Al": [2.35, 2.48, 2.49, 2.49, 2.49, 2.78, 2.93, 2.93, 2.94, 2.95]}, "next_atom_beyond_those_A": 4.03, "Voronoi_volume_A3": 14.0, "from_the_nearest_Al_site_A": 1.18}, "host_atoms_well_off_their_sites": 2, "over_the_lowest_form_eV": {"r²SCAN": 0.0}}], "formation_energy_eV": {"r²SCAN": 3.59, "PBEsol": 3.03, "RPBE": 2.84}, "main_hops": [{"hop": 1, "between_forms": ["A", "A"], "atoms_that_move_A": [["Al", 1.16], ["Al", 0.9], ["Al", 0.9]], "Al_at_the_top": {"neighbours_A": {"Al": [2.39, 2.39, 2.47, 2.47, 2.58, 2.58, 2.87, 2.88]}, "next_atom_beyond_those_A": 3.49, "Voronoi_volume_A3": 14.0}, "top_over_its_two_ends_eV": {"r²SCAN": [0.14, 0.14]}, "top_over_the_lowest_form_eV": {"r²SCAN": 0.14}}], "lowest_route_in_any_direction": {"hops_in_a_repeat": 2, "repeat_A": 3.99, "highest_hop": 1, "migration_barrier_eV": {"r²SCAN": 0.14, "PBEsol": 0.11, "RPBE": 0.11}}}], "at_the_boundary": [{"defect": "the Al vacancy", "searched": {"PET-MAD": {"starts": 20, "forms": 5, "paths": 17}, "r²SCAN": {"forms": 5, "paths": 3, "further_tops_looked_at": 2}}, "forms": [{"form": "A", "emptiest_Al_site_before_it_was_emptied": {"height_A": 1.34, "neighbours_A": {"Al": [2.67, 2.79, 2.8, 2.8, 2.8, 2.8, 2.82, 2.82, 2.87, 2.9, 2.9]}, "next_atom_beyond_those_A": 3.89, "Voronoi_volume_A3": 16.5}, "nearest_atom_to_that_site_now_A": 2.5, "over_the_lowest_form_eV": {"r²SCAN": 0.0}}, {"form": "B", "emptiest_Al_site_before_it_was_emptied": {"height_A": 3.72, "neighbours_A": {"Al": [2.8, 2.8, 2.81, 2.82, 2.82, 2.82, 2.82, 2.82, 2.82, 2.84, 2.84, 2.85]}, "next_atom_beyond_those_A": 3.98, "Voronoi_volume_A3": 15.9}, "nearest_atom_to_that_site_now_A": 2.73, "over_the_lowest_form_eV": {"r²SCAN": 0.09}}, {"form": "C", "emptiest_Al_site_before_it_was_emptied": {"height_A": 2.47, "neighbours_A": {"Al": [2.79, 2.8, 2.8, 2.82, 2.82, 2.84, 2.84, 2.84, 2.84, 2.85, 2.87, 2.87]}, "next_atom_beyond_those_A": 3.97, "Voronoi_volume_A3": 16.1}, "nearest_atom_to_that_site_now_A": 2.71, "over_the_lowest_form_eV": {"r²SCAN": 0.13}}, {"form": "D", "emptiest_Al_site_before_it_was_emptied": {"height_A": 0.0, "neighbours_A": {"Al": [2.82, 2.82, 2.87, 2.87, 2.87, 2.87, 2.87, 2.87, 2.9, 2.9, 2.9, 2.9]}, "next_atom_beyond_those_A": 4.03, "Voronoi_volume_A3": 17.0}, "nearest_atom_to_that_site_now_A": 2.76, "over_the_lowest_form_eV": {"r²SCAN": 0.14}}], "formation_energy_eV": {"r²SCAN": 0.66, "PBEsol": 0.7, "RPBE": 0.59}, "main_hops": [{"hop": 1, "between_forms": ["A", "A"], "atoms_that_move_A": [["Al", 2.71]], "Al_at_the_top": {"height_A": 1.05, "neighbours_A": {"Al": [2.61, 2.68, 2.69, 2.69, 2.74, 2.89, 2.96, 3.16, 3.23]}, "next_atom_beyond_those_A": 3.67, "Voronoi_volume_A3": 19.6}, "top_over_its_two_ends_eV": {"r²SCAN": [0.25, 0.25]}, "top_over_the_lowest_form_eV": {"r²SCAN": 0.25}}, {"hop": 2, "between_forms": ["A", "C"], "atoms_that_move_A": [["Al", 2.65]], "Al_at_the_top": {"height_A": 1.81, "neighbours_A": {"Al": [2.62, 2.62, 2.63, 2.63, 3.01, 3.04, 3.06, 3.07, 3.15]}, "next_atom_beyond_those_A": 3.64, "Voronoi_volume_A3": 19.7}, "top_over_its_two_ends_eV": {"r²SCAN": [0.6, 0.47]}, "top_over_the_lowest_form_eV": {"r²SCAN": 0.6}}, {"hop": 3, "between_forms": ["A", "C"], "atoms_that_move_A": [["Al", 2.7]], "Al_at_the_top": {"height_A": 1.79, "neighbours_A": {"Al": [2.59, 2.6, 2.6, 2.63]}, "next_atom_beyond_those_A": 2.96, "Voronoi_volume_A3": 20.2}, "top_over_its_two_ends_eV": {"r²SCAN": [0.72, 0.58]}, "top_over_the_lowest_form_eV": {"r²SCAN": 0.72}}], "lowest_route_along_[1-10]": {"hops_in_a_repeat": 1, "repeat_A": {"[1-10]": 2.82, "[33-2]": 0.0}, "highest_hop": 1, "migration_barrier_eV": {"r²SCAN": 0.25, "PBEsol": 0.18, "RPBE": 0.18}}, "lowest_route_along_[33-2]": {"hops_in_a_repeat": 2, "repeat_A": {"[1-10]": 1.41, "[33-2]": 4.69}, "highest_hop": 3, "migration_barrier_eV": {"r²SCAN": 0.72, "PBEsol": 0.55, "RPBE": 0.52}}}, {"defect": "the Al interstitial", "searched": {"PET-MAD": {"starts": 58, "forms": 4, "paths": 33}, "r²SCAN": {"forms": 4, "paths": 4, "further_tops_looked_at": 4}}, "forms": [{"form": "A", "Al_atom_farthest_off_a_site": {"height_A": 0.0, "neighbours_A": {"Al": [2.48, 2.48, 2.48, 2.49, 2.5, 2.5, 2.72, 2.72, 3.03]}, "next_atom_beyond_those_A": 3.95, "Voronoi_volume_A3": 13.4, "from_the_nearest_Al_site_A": 2.12}, "host_atoms_well_off_their_sites": 1, "over_the_lowest_form_eV": {"r²SCAN": 0.0}}, {"form": "B", "Al_atom_farthest_off_a_site": {"height_A": 1.01, "neighbours_A": {"Al": [2.48, 2.49, 2.7, 2.7, 2.76, 2.78, 2.78, 2.98, 2.98, 2.99, 3.0]}, "next_atom_beyond_those_A": 3.88, "Voronoi_volume_A3": 15.4, "from_the_nearest_Al_site_A": 1.43}, "host_atoms_well_off_their_sites": 3, "over_the_lowest_form_eV": {"r²SCAN": 0.09}}, {"form": "C", "Al_atom_farthest_off_a_site": {"height_A": 3.73, "neighbours_A": {"Al": [2.36, 2.49, 2.5, 2.5, 2.5, 2.75, 2.88, 2.94, 2.96, 3.0]}, "next_atom_beyond_those_A": 4.03, "Voronoi_volume_A3": 14.1, "from_the_nearest_Al_site_A": 1.25}, "host_atoms_well_off_their_sites": 2, "over_the_lowest_form_eV": {"r²SCAN": 1.37}}, {"form": "D", "Al_atom_farthest_off_a_site": {"height_A": 2.46, "neighbours_A": {"Al": [2.4, 2.41, 2.62, 2.63, 2.68, 2.68, 2.92, 2.95, 3.02, 3.08]}, "next_atom_beyond_those_A": 3.79, "Voronoi_volume_A3": 14.9, "from_the_nearest_Al_site_A": 1.37}, "host_atoms_well_off_their_sites": 3, "over_the_lowest_form_eV": {"r²SCAN": 1.43}}], "formation_energy_eV": {"r²SCAN": 1.96, "PBEsol": 1.71, "RPBE": 1.6}, "main_hops": [{"hop": 1, "between_forms": ["B", "B"], "atoms_that_move_A": [["Al", 1.17], ["Al", 1.17], ["Al", 1.16], ["Al", 1.16], ["Al", 1.16], ["Al", 1.14], ["Al", 1.04], ["Al", 1.03]], "Al_at_the_top": {"height_A": 1.01, "neighbours_A": {"Al": [2.47, 2.48, 2.69, 2.72, 2.72, 2.75, 2.86, 2.86, 2.96, 2.97, 3.17]}, "next_atom_beyond_those_A": 3.8, "Voronoi_volume_A3": 15.3}, "top_over_its_two_ends_eV": {"r²SCAN": [0.02, 0.02]}, "top_over_the_lowest_form_eV": {"r²SCAN": 0.11}}, {"hop": 2, "between_forms": ["B", "A"], "atoms_that_move_A": [["Al", 1.36], ["Al", 1.04], ["Al", 1.01]], "Al_at_the_top": {"height_A": 0.71, "neighbours_A": {"Al": [2.44, 2.45, 2.6, 2.62, 2.63, 2.65, 2.65, 2.85, 2.92]}, "next_atom_beyond_those_A": 3.51, "Voronoi_volume_A3": 14.5}, "top_over_its_two_ends_eV": {"r²SCAN": [0.09, 0.18]}, "top_over_the_lowest_form_eV": {"r²SCAN": 0.18}}, {"hop": 3, "between_forms": ["A", "B"], "atoms_that_move_A": [["Al", 2.08], ["Al", 1.96], ["Al", 1.12], ["Al", 1.11]], "Al_at_the_top": {"height_A": 0.73, "neighbours_A": {"Al": [2.46, 2.47, 2.53, 2.62, 2.65, 2.76, 2.8, 2.89, 3.01]}, "next_atom_beyond_those_A": 3.6, "Voronoi_volume_A3": 15.5}, "top_over_its_two_ends_eV": {"r²SCAN": [0.53, 0.44]}, "top_over_the_lowest_form_eV": {"r²SCAN": 0.53}}], "lowest_route_along_[1-10]": {"hops_in_a_repeat": 1, "repeat_A": {"[1-10]": 8.47, "[33-2]": 0.0}, "highest_hop": 1, "migration_barrier_eV": {"r²SCAN": 0.11, "PBEsol": 0.06, "RPBE": 0.09}}, "lowest_route_along_[33-2]": {"hops_in_a_repeat": 2, "repeat_A": {"[1-10]": 1.41, "[33-2]": 4.68}, "highest_hop": 3, "migration_barrier_eV": {"r²SCAN": 0.53, "PBEsol": 0.44, "RPBE": 0.41}}}], "result": {"in the perfect crystal": {"carried_in_r²SCAN_by": "the Al vacancy", "activation_energy_eV": {"r²SCAN": 1.52, "PBEsol": 1.39, "RPBE": 1.24}}, "along [1-10]": {"carried_in_r²SCAN_by": "the Al vacancy", "activation_energy_eV": {"r²SCAN": 0.91, "PBEsol": 0.88, "RPBE": 0.77}}, "along [33-2]": {"carried_in_r²SCAN_by": "the Al vacancy", "activation_energy_eV": {"r²SCAN": 1.38, "PBEsol": 1.25, "RPBE": 1.12}}, "easiest_direction_less_the_perfect_crystal_eV": {"r²SCAN": -0.6, "PBEsol": -0.51, "RPBE": -0.47}, "agreement": "The methods agree on the sign. In r²SCAN, PBEsol and RPBE the activation energy is lower along the boundary. They span 0.13 eV, or 22% of the largest.", "log10_rates": {"about": "The common logarithm of (kT/h) exp(−E/kT), per second, with that activation energy as E. The prefactor is assumed, and entropies and correlation are left out, so it may be off by a few powers of ten.", "at_100_C": {"easiest direction": {"r²SCAN": 0.6, "PBEsol": 1.0, "RPBE": 2.5, "spread": 1.9}, "perfect crystal": {"r²SCAN": -7.6, "PBEsol": -5.9, "RPBE": -3.9, "spread": 3.7}}, "at_400_C": {"easiest direction": {"r²SCAN": 6.3, "PBEsol": 6.6, "RPBE": 7.4, "spread": 1.1}, "perfect crystal": {"r²SCAN": 1.8, "PBEsol": 2.7, "RPBE": 3.9, "spread": 2.1}}}}, "structures": {"of": "the Al vacancy, at the boundary, relaxed in r²SCAN", "cell_A": [[9.8863, 4.6841, 0.0], [0.0, 9.3683, 0.0], [0.0, 0.0, 26.8784]], "boundary_at_z_A": 13.44, "symbols": "Al Al Al Al Al Al Al Al Al Al Al Al Al Al Al Al Al Al Al Al Al Al Al Al Al Al Al Al Al Al Al Al Al Al Al Al Al Al Al Al Al Al Al Al Al Al Al Al Al Al Al Al Al Al Al Al Al Al Al Al Al Al Al Al Al Al Al Al Al Al Al Al Al Al Al Al Al Al Al Al Al Al Al Al Al Al Al Al Al Al Al Al Al Al Al Al Al Al Al Al Al Al Al Al Al Al Al Al Al Al Al Al Al Al Al Al Al Al Al Al Al Al Al Al Al Al Al Al Al Al Al Al Al Al Al Al Al Al Al Al Al Al Al Al Al Al Al Al Al Al Al Al Al", "lowest_form_A": [[2.12, 2.37, 0.0], [0.71, 0.22, 1.34], [0.71, 0.22, 25.54], [3.53, 7.05, 0.0], [2.12, 4.9, 1.34], [2.12, 4.9, 25.54], [4.94, 11.73, 0.0], [3.53, 9.59, 1.34], [3.53, 9.59, 25.54], [6.36, 7.05, 0.0], [4.94, 4.9, 1.34], [4.94, 4.9, 25.54], [7.77, 11.73, 0.0], [6.36, 9.59, 1.34], [6.36, 9.59, 25.54], [9.18, 7.05, 0.0], [7.77, 4.9, 1.34], [7.77, 4.9, 25.54], [10.59, 11.73, 0.0], [9.18, 9.59, 1.34], [9.18, 9.59, 25.54], [3.53, 2.77, 2.47], [2.12, 0.65, 3.72], [2.12, 3.19, 4.9], [0.71, 1.07, 6.14], [3.53, 3.62, 7.33], [2.12, 1.49, 8.56], [2.15, 4.05, 9.77], [0.71, 1.92, 10.98], [2.13, 2.31, 13.43], [3.54, 4.46, 14.61], [0.72, 1.92, 15.89], [2.14, 4.04, 17.11], [2.13, 1.49, 18.32], [3.54, 3.62, 19.54], [0.71, 1.07, 20.74], [2.12, 3.19, 21.97], [2.12, 0.64, 23.16], [3.53, 2.77, 24.41], [4.94, 7.45, 2.47], [3.53, 5.33, 3.72], [3.53, 7.88, 4.91], [2.12, 5.75, 6.13], [4.94, 8.3, 7.32], [3.54, 6.17, 8.56], [3.53, 8.74, 9.74], [2.14, 6.57, 11.0], [4.95, 9.15, 12.09], [3.54, 7.03, 13.42], [4.96, 9.15, 14.76], [2.13, 6.59, 15.88], [3.54, 8.72, 17.14], [3.54, 6.17, 18.32], [4.95, 8.3, 19.56], [2.12, 5.75, 20.74], [3.53, 7.88, 21.97], [3.53, 5.33, 23.15], [4.94, 7.45, 24.41], [6.36, 12.14, 2.47], [4.94, 10.01, 3.72], [4.94, 12.56, 4.91], [3.53, 10.44, 6.13], [6.35, 12.99, 7.34], [4.94, 10.86, 8.56], [4.92, 13.42, 9.78], [3.54, 11.34, 11.01], [6.3, 13.83, 12.1], [4.95, 11.68, 13.43], [6.36, 13.83, 14.75], [3.54, 11.29, 15.89], [4.94, 13.41, 17.11], [4.96, 10.86, 18.32], [6.36, 12.99, 19.55], [3.54, 10.44, 20.74], [4.95, 12.56, 21.97], [4.94, 10.01, 23.16], [6.36, 12.14, 24.41], [7.77, 7.45, 2.47], [6.36, 5.33, 3.72], [6.36, 7.88, 4.9], [4.94, 5.75, 6.13], [7.77, 8.3, 7.32], [6.35, 6.17, 8.55], [6.35, 8.71, 9.74], [4.92, 6.57, 11.0], [7.79, 9.15, 12.11], [6.36, 7.0, 13.43], [7.79, 9.14, 14.77], [4.95, 6.59, 15.88], [6.36, 8.72, 17.15], [6.36, 6.17, 18.32], [7.78, 8.3, 19.55], [4.95, 5.75, 20.74], [6.36, 7.88, 21.97], [6.36, 5.33, 23.15], [7.77, 7.45, 24.41], [9.18, 12.14, 2.47], [7.77, 10.02, 3.72], [7.77, 12.57, 4.91], [6.36, 10.44, 6.14], [9.18, 12.98, 7.32], [7.76, 10.85, 8.55], [7.77, 13.4, 9.73], [6.36, 11.28, 10.98], [9.16, 13.83, 12.1], [7.78, 11.68, 13.43], [9.19, 13.83, 14.77], [6.37, 11.28, 15.89], [7.78, 13.41, 17.14], [7.78, 10.86, 18.33], [9.19, 12.98, 19.55], [6.36, 10.43, 20.74], [7.77, 12.56, 21.97], [7.77, 10.01, 23.15], [9.18, 12.13, 24.41], [10.59, 7.45, 2.47], [9.18, 5.33, 3.72], [9.18, 7.88, 4.91], [7.77, 5.75, 6.13], [10.6, 8.3, 7.34], [9.18, 6.16, 8.55], [9.18, 8.72, 9.73], [7.77, 6.59, 10.97], [10.64, 9.15, 12.1], [9.19, 7.0, 13.43], [10.62, 9.14, 14.75], [7.78, 6.6, 15.89], [9.19, 8.72, 17.14], [9.19, 6.18, 18.33], [10.6, 8.3, 19.55], [7.77, 5.75, 20.74], [9.18, 7.88, 21.97], [9.18, 5.33, 23.15], [10.59, 7.45, 24.41], [12.01, 12.14, 2.47], [10.59, 10.01, 3.72], [10.59, 12.57, 4.9], [9.18, 10.43, 6.14], [12.01, 12.99, 7.32], [10.6, 10.86, 8.55], [10.6, 13.39, 9.74], [9.18, 11.28, 10.98], [12.0, 13.84, 12.1], [10.6, 11.68, 13.43], [12.02, 13.84, 14.76], [9.2, 11.28, 15.89], [10.61, 13.4, 17.14], [10.6, 10.86, 18.32], [12.01, 12.99, 19.55], [9.18, 10.43, 20.74], [10.6, 12.56, 21.97], [10.59, 10.01, 23.15], [12.01, 12.13, 24.41]], "top_of_the_easiest_route_A": [[2.12, 2.37, 0.0], [0.71, 0.22, 1.34], [0.71, 0.22, 25.54], [3.53, 7.05, 0.0], [2.12, 4.9, 1.34], [2.12, 4.9, 25.54], [4.94, 11.73, 0.0], [3.53, 9.59, 1.34], [3.53, 9.59, 25.54], [6.36, 7.05, 0.0], [4.94, 4.9, 1.34], [4.94, 4.9, 25.54], [7.77, 11.73, 0.0], [6.36, 9.59, 1.34], [6.36, 9.59, 25.54], [9.18, 7.05, 0.0], [7.77, 4.9, 1.34], [7.77, 4.9, 25.54], [10.59, 11.73, 0.0], [9.18, 9.59, 1.34], [9.18, 9.59, 25.54], [3.53, 2.77, 2.47], [2.12, 0.66, 3.72], [2.12, 3.21, 4.9], [0.71, 1.09, 6.14], [3.53, 3.65, 7.32], [2.12, 1.53, 8.56], [2.14, 4.08, 9.76], [0.72, 1.93, 10.98], [2.12, 2.29, 13.45], [3.52, 4.4, 14.67], [0.71, 1.88, 15.89], [2.14, 4.01, 17.13], [2.13, 1.46, 18.33], [3.55, 3.59, 19.54], [0.71, 1.04, 20.74], [2.13, 3.18, 21.97], [2.12, 0.63, 23.16], [3.53, 2.76, 24.41], [4.94, 7.46, 2.47], [3.53, 5.34, 3.72], [3.53, 7.9, 4.9], [2.12, 5.78, 6.13], [4.94, 8.34, 7.32], [3.52, 6.21, 8.53], [3.52, 8.8, 9.73], [2.14, 6.59, 10.97], [4.94, 9.16, 12.09], [3.55, 6.94, 13.39], [4.97, 9.05, 14.77], [2.15, 6.55, 15.88], [3.55, 8.68, 17.15], [3.55, 6.14, 18.32], [4.96, 8.27, 19.56], [2.13, 5.73, 20.74], [3.54, 7.86, 21.97], [3.53, 5.32, 23.15], [4.95, 7.44, 24.41], [6.36, 12.14, 2.47], [4.94, 10.03, 3.72], [4.94, 12.58, 4.9], [3.53, 10.46, 6.14], [6.35, 13.01, 7.32], [4.94, 10.9, 8.58], [4.94, 13.47, 9.74], [3.55, 11.4, 11.05], [5.03, 13.95, 12.39], [4.96, 11.52, 13.52], [6.41, 13.77, 14.69], [3.54, 11.24, 15.91], [4.96, 13.37, 17.1], [4.96, 10.82, 18.33], [6.36, 12.96, 19.55], [3.54, 10.41, 20.74], [4.95, 12.55, 21.97], [4.95, 10.0, 23.16], [6.36, 12.13, 24.41], [7.77, 7.46, 2.47], [6.36, 5.34, 3.72], [6.35, 7.9, 4.9], [4.94, 5.78, 6.13], [7.77, 8.33, 7.32], [6.37, 6.21, 8.53], [6.37, 8.79, 9.73], [4.94, 6.7, 10.88], [7.78, 9.15, 12.1], [6.36, 6.94, 13.39], [7.79, 9.11, 14.76], [4.96, 6.53, 15.88], [6.37, 8.68, 17.15], [6.37, 6.14, 18.32], [7.78, 8.27, 19.55], [4.95, 5.73, 20.74], [6.36, 7.86, 21.97], [6.36, 5.32, 23.15], [7.77, 7.45, 24.41], [9.18, 12.14, 2.47], [7.76, 10.03, 3.72], [7.77, 12.58, 4.91], [6.35, 10.46, 6.14], [9.17, 13.02, 7.33], [7.76, 10.89, 8.56], [7.75, 13.45, 9.77], [6.34, 11.4, 11.05], [9.14, 13.84, 12.1], [7.8, 11.66, 13.45], [9.2, 13.79, 14.75], [6.38, 11.24, 15.91], [7.79, 13.37, 17.14], [7.78, 10.82, 18.33], [9.19, 12.96, 19.55], [6.37, 10.41, 20.74], [7.77, 12.54, 21.97], [7.77, 10.0, 23.16], [9.18, 12.13, 24.41], [10.59, 7.46, 2.47], [9.18, 5.34, 3.72], [9.18, 7.9, 4.9], [7.77, 5.77, 6.12], [10.6, 8.33, 7.34], [9.18, 6.2, 8.54], [9.17, 8.73, 9.74], [7.75, 6.59, 10.97], [10.63, 9.16, 12.1], [9.18, 6.98, 13.42], [10.62, 9.11, 14.75], [7.78, 6.56, 15.88], [9.2, 8.69, 17.14], [9.19, 6.14, 18.33], [10.6, 8.28, 19.55], [7.78, 5.73, 20.74], [9.19, 7.86, 21.97], [9.18, 5.32, 23.15], [10.59, 7.45, 24.41], [12.0, 12.14, 2.47], [10.59, 10.03, 3.72], [10.59, 12.59, 4.9], [9.18, 10.46, 6.14], [12.0, 13.02, 7.32], [10.58, 10.88, 8.54], [10.6, 13.42, 9.74], [9.16, 11.3, 10.99], [11.99, 13.84, 12.1], [10.62, 11.66, 13.42], [12.03, 13.79, 14.76], [9.21, 11.24, 15.89], [10.62, 13.37, 17.14], [10.61, 10.82, 18.32], [12.02, 12.96, 19.56], [9.19, 10.41, 20.74], [10.6, 12.54, 21.97], [10.59, 10.0, 23.16], [12.01, 12.13, 24.41]]}, "notes_on_the_results": {"doubts": ["For the Al interstitial, at the boundary: its highest hop along [1-10] moves 8 atoms at once, by 9.0 Å in all, in a cell only 9.4 Å wide, so its barrier may depend on that width."]}, "run_times": ["search for forms and paths on the learned potential PET-MAD, 2 runs (153 to 155 atoms): 205 to 1,127 s each on 16 vCPUs (AMD EPYC).", "r²SCAN relaxations of forms, paths and saddles in the DFT code, 13 runs (107 to 155 atoms): 49 to 350 s each on 8 vCPUs (AMD EPYC).", "search for forms and paths on the learned potential PET-MAD, 12 runs (107 to 155 atoms): 2 to 695 s each on 8 vCPUs (AMD EPYC).", "r²SCAN single point, with a search for lower electronic states, in the DFT code, 12 runs (153 to 155 atoms): 14 to 25 s each on one H200.", "r²SCAN single point, with a search for lower electronic states, in the DFT code, 2 runs (153 to 155 atoms): 19 s each on one H100.", "PBEsol stresses of the perfect crystal, for its lattice, in the DFT code (1 atoms): 4 s on 16 vCPUs (AMD EPYC).", "PBEsol single point, with a search for lower electronic states, in the DFT code, 6 runs (153 to 155 atoms): 12 to 23 s each on one H200.", "RPBE stresses of the perfect crystal, for its lattice, in the DFT code (1 atoms): 4 s on 16 vCPUs (AMD EPYC).", "RPBE single point, with a search for lower electronic states, in the DFT code, 4 runs (153 to 155 atoms): 13 to 16 s each on one H200.", "RPBE single point, with a search for lower electronic states, in the DFT code, 2 runs (153 to 155 atoms): 12 to 17 s each on one H100.", "r²SCAN single point, with a search for lower electronic states, in the DFT code (154 atoms): 111 s on 16 vCPUs (AMD EPYC).", "PBEsol single point, with a search for lower electronic states, in the DFT code (154 atoms): 78 s on 16 vCPUs (AMD EPYC).", "RPBE single point, with a search for lower electronic states, in the DFT code (154 atoms): 84 s on 16 vCPUs (AMD EPYC).", "r²SCAN single point, with a search for lower electronic states, in the DFT code, 5 runs (107 to 109 atoms): 74 to 95 s each on 8 vCPUs (AMD EPYC).", "PBEsol single point, with a search for lower electronic states, in the DFT code, 5 runs (107 to 109 atoms): 36 to 44 s each on 8 vCPUs (AMD EPYC).", "RPBE single point, with a search for lower electronic states, in the DFT code, 5 runs (107 to 109 atoms): 38 to 50 s each on 8 vCPUs (AMD EPYC)."]}